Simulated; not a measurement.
{"material": "Pbcn MgTe₂O₅(110) on P6₃/mmc MoSe₂(0001)", "family": "junctions of semiconductors and insulators", "design": {"substrate": "MoSe2", "film": "MgTe2O5", "fit": 1}, "method": "One abrupt interface between two stoichiometric slabs in vacuum, at 0 K, with the film strained to the substrate. Indices are on the axes of each space group's standard setting. Each crystal was relaxed beforehand in r²SCAN+rVV10 in VASP. The learned potential PET-MAD ranked its faces and endings, and with D3 chose the arrangement, and but for magnetic metals and some other magnets set the film's thinning and inner displacements and each slab's far face, which DFT holds as they are. r²SCAN+rVV10 in our DFT code (PAW, 480 eV, dipole correction) relaxed up to 6 Å on each side of the interface, and the same atoms of each slab alone, for up to three pairs of endings. The values are those of the pair with the highest work of separation less the cost of its two cuts, which is the potential's less what the bare slabs gain in DFT. Band edges are those of the unstrained bulk crystals in HSE06, plus any spin–orbit shift from r²SCAN in VASP, lined up by the atoms' potentials in each slab's middle, and followed to the interface along any field there.", "check_against_measurements": {"summary": "The valence offsets were compared with published measurements on 103 pairs, whatever face was measured, and the conduction offsets on 40, many of them derived from measured gaps. They were 0.91 and 0.93 eV off (root mean square). Half of the valence offsets were within 0.38 eV, but 19 missed by over 1 eV, and the worst by 3.9 eV. Sorted afterwards, those with a face that is said to be made neutral by a partly filled plane, or with a warning of a field, did no better than predicting no change, and those with a gap of over 6 eV were about 1.2 eV off. The work and the dipole are unchecked. About a fifth of the library was added after this comparison: most of its magnets, ordered alloys and semimetals, every crystal of over 24 atoms, and those with Pr, Nd or a noble gas.", "properties": {"valence offset": {"bar": "missed, with a mean error in a change of 0.92 eV, against a bar of 0.35 and 1.76 for predicting no change", "least_change_taken_as_resolved": "0.95 eV"}, "conduction offset": {"bar": "missed, with a mean error in a change of 0.70 eV, against a bar of 0.35 and 1.42 for predicting no change", "least_change_taken_as_resolved": "0.95 eV"}}}, "warnings": ["Only those faces of MgTe₂O₅ that have small cells were tried, so it may have one of lower energy.", "Nothing tests how far the two crystals would react in time, or whether this interface could be grown. Other faces, endings or oxygen contents can give very different values."], "caution": "Some of these results are doubtful; see the notes after them.", "substrate": {"formula": "MoSe2", "space_group": "P6_3/mmc", "lattice_lengths_A": [3.31, 3.31, 13.126], "face": "(0001)", "cells_in_the_ending": 1, "outer_planes_before_relaxing": "Se, Mo at 1.7 Å", "on_the_relaxed_bare_face": "each element's outermost atom lies at a depth of 0.0 Å for Se and 1.7 Å for Mo", "hse06_gap_eV": 1.4, "r2scan_rvv10_gap_without_spin_orbit_coupling_eV": 1.0, "spin_orbit_coupling_included": true, "bare_ionisation_energy_eV": 5.4, "bare_electron_affinity_eV": 4.0}, "film": {"formula": "MgTe2O5", "space_group": "Pbcn", "lattice_lengths_A": [7.217, 10.587, 5.939], "face": "(110)", "cells_in_the_ending": 1, "outer_planes_before_relaxing": "Mg₂O₂, O₂ at 0.4 Å, Te₂O₂ at 1.2 Å, O₄ at 2.4 Å (the cut goes through a plane of Mg₂O₄, and leaves it partly filled, with Mg₂O₂)", "on_the_relaxed_bare_face": "each element's outermost atom lies at a depth of 0.0 Å for O, 0.6 Å for Mg and 0.8 Å for Te", "note": "The lattice lengths are the unstrained crystal's, and the bare levels the strained film's.", "hse06_gap_eV": 3.27, "r2scan_rvv10_gap_without_spin_orbit_coupling_eV": 2.68, "spin_orbit_coupling_included": true, "bare_ionisation_energy_eV": 6.27, "bare_electron_affinity_eV": 2.99}, "fit": "1 cell of MgTe₂O₅(110) on 8 of MoSe₂(0001), with [001] along [1-100], in 75.9 Å² and 224 atoms; the film is strained by +3.3% and −3.5% in the plane and +0.6% along its normal", "values": {"valence_offset_eV": -0.61, "conduction_offset_eV": 1.26, "work_of_separation_J_per_m2": 0.28, "shortest_distance_across_A": 3.13, "interface_dipole_eV": 0.26, "alignment": "straddling (type I), with the lower conduction edge in MoSe₂ and the higher valence edge in MoSe₂"}, "standard_errors": {}, "definitions": {"valence_offset_eV": "The film's valence edge less the substrate's.", "conduction_offset_eV": "The film's conduction edge less the substrate's.", "work_of_separation_J_per_m2": "The energy to part the interface into two relaxed slabs, with the film still strained.", "shortest_distance_across_A": "The shortest distance between an atom of the substrate and one of the film.", "interface_dipole_eV": "How far joining raises the film's levels against the substrate's, from where a common vacuum level puts them."}, "search": ["the learned potential PET-MAD, with D3's dispersion, relaxed 32 placings, and has a work of separation of 0.36 J/m² for this one", "MoSe₂ ends, before relaxing and in one cell of its face, in Se, Mo at 1.7 Å", "MgTe₂O₅ ends, before relaxing and in one cell of its face, in Mg₂O₂, O₂ at 0.4 Å, Te₂O₂ at 1.2 Å, O₄ at 2.4 Å (the cut goes through a plane of Mg₂O₄, and leaves it partly filled, with Mg₂O₂)"], "other_endings": [], "bonding": "shortest distance across 3.13 Å (O–Se, the film's atom first); contacts within 1.17 times their covalent radii and 0.7 Å of both atoms' shortest: none", "structure": {"cell_A": [[0.0, 5.733, 0.0], [-13.24, 0.0, 0.0], [0.0, 0.0, 64.0]], "symbols": "Se Mo Se Se Mo Se Se Mo Se Se Mo Se Se Mo Se Se Mo Se Se Mo Se Se Mo Se Se Mo Se Se Mo Se Se Mo Se Se Mo Se Se Mo Se Se Mo Se Se Mo Se Se Mo Se Se Mo Se Se Mo Se Se Mo Se Se Mo Se Se Mo Se Se Mo Se Se Mo Se Se Mo Se Se Mo Se Se Mo Se Se Mo Se Se Mo Se Se Mo Se Se Mo Se Se Mo Se Se Mo Se O O Mg Mg O O Te Te O O O O O O Te Te Te Te O O O O O O Te Te O O Mg Mg O O O O Mg Mg O O Te Te O O O O O O Te Te Te Te O O O O O O Te Te O O Mg Mg O O O O Mg Mg O O Te Te O O O O O O Te Te Te Te O O O O O O Te Te O O Mg Mg O O O O Mg Mg O O Te Te O O O O O O Te Te Te Te O O O O O O Te Te O O Mg Mg O O", "substrate_atoms": 96, "positions_from_the_learned_potential_A": [[-8.27, 0.96, 7.16], [-9.93, 1.91, 8.81], [-8.27, 0.95, 10.46], [-9.93, 1.91, 13.75], [-8.27, 0.96, 15.41], [-9.93, 1.91, 17.07], [-8.27, 0.96, 20.31], [-9.93, 1.91, 21.97], [-8.27, 0.96, 23.63], [-9.92, 1.9, 26.87], [-8.26, 0.94, 28.52], [-9.91, 1.89, 30.15], [-9.93, 3.82, 7.16], [-11.58, 4.78, 8.81], [-9.93, 3.82, 10.46], [-11.58, 4.78, 13.75], [-9.93, 3.82, 15.41], [-11.58, 4.78, 17.07], [-9.93, 3.82, 20.31], [-11.58, 4.78, 21.97], [-9.93, 3.82, 23.63], [-11.58, 4.76, 26.88], [-9.92, 3.81, 28.53], [-11.57, 4.76, 30.19], [-4.96, 0.96, 7.16], [-6.62, 1.91, 8.81], [-4.96, 0.95, 10.46], [-6.62, 1.91, 13.75], [-4.96, 0.96, 15.41], [-6.62, 1.91, 17.07], [-4.96, 0.96, 20.31], [-6.62, 1.91, 21.97], [-4.96, 0.96, 23.63], [-6.61, 1.91, 26.87], [-4.95, 0.94, 28.51], [-6.6, 1.9, 30.17], [-6.62, 3.82, 7.16], [-8.27, 4.78, 8.81], [-6.62, 3.82, 10.46], [-8.27, 4.78, 13.75], [-6.62, 3.82, 15.41], [-8.27, 4.78, 17.07], [-6.62, 3.82, 20.31], [-8.27, 4.78, 21.97], [-6.62, 3.82, 23.63], [-8.26, 4.76, 26.87], [-6.61, 3.82, 28.53], [-8.26, 4.77, 30.18], [-1.65, 0.96, 7.16], [-3.31, 1.91, 8.81], [-1.65, 0.95, 10.46], [-3.31, 1.91, 13.75], [-1.66, 0.96, 15.41], [-3.31, 1.91, 17.07], [-1.66, 0.96, 20.31], [-3.31, 1.91, 21.97], [-1.66, 0.96, 23.63], [-3.29, 1.9, 26.86], [-1.65, 0.94, 28.53], [-3.3, 1.89, 30.16], [-3.31, 3.82, 7.16], [-4.96, 4.78, 8.81], [-3.31, 3.82, 10.46], [-4.96, 4.78, 13.75], [-3.31, 3.82, 15.41], [-4.96, 4.78, 17.07], [-3.31, 3.82, 20.31], [-4.96, 4.78, 21.97], [-3.31, 3.82, 23.63], [-4.95, 4.76, 26.87], [-3.3, 3.8, 28.53], [-4.95, 4.78, 30.17], [-11.58, 0.96, 7.16], [-13.24, 1.91, 8.81], [-11.58, 0.95, 10.46], [0.0, 1.91, 13.75], [-11.58, 0.96, 15.41], [0.0, 1.91, 17.07], [-11.58, 0.96, 20.31], [0.0, 1.91, 21.97], [-11.58, 0.96, 23.63], [-13.23, 1.9, 26.88], [-11.57, 0.93, 28.52], [-13.23, 1.89, 30.18], [-13.24, 3.82, 7.16], [-1.65, 4.78, 8.81], [-13.24, 3.82, 10.46], [-1.66, 4.78, 13.75], [0.0, 3.82, 15.41], [-1.66, 4.78, 17.07], [0.0, 3.82, 20.31], [-1.66, 4.78, 21.97], [0.0, 3.82, 23.63], [-1.64, 4.76, 26.88], [-13.23, 3.81, 28.54], [-1.65, 4.77, 30.18], [-13.15, 5.36, 56.84], [-6.52, 5.28, 56.84], [-8.42, 5.29, 56.28], [-1.81, 5.35, 56.28], [-3.62, 4.85, 56.76], [-10.25, 0.05, 56.77], [-11.82, 0.68, 56.05], [-5.2, 4.23, 56.04], [-8.81, 3.53, 55.48], [-2.2, 1.38, 55.49], [-8.03, 0.25, 54.45], [-1.41, 4.69, 54.43], [-5.19, 5.16, 54.31], [-11.82, 5.49, 54.31], [-6.42, 1.08, 53.95], [-13.03, 3.85, 53.94], [-2.43, 1.08, 53.69], [-9.05, 3.82, 53.68], [-3.86, 2.47, 53.47], [-10.48, 2.49, 53.43], [-0.92, 2.07, 53.12], [-7.54, 2.83, 53.11], [-13.07, 4.22, 52.11], [-6.45, 0.69, 52.12], [-10.3, 1.01, 52.06], [-3.68, 3.87, 52.08], [-5.32, 3.55, 51.24], [-11.96, 1.38, 51.26], [-0.46, 2.44, 51.16], [-7.1, 2.45, 51.15], [-9.18, 2.01, 50.92], [-2.58, 2.75, 50.98], [-3.94, 0.05, 50.66], [-10.54, 5.04, 50.61], [-12.66, 5.35, 50.42], [-6.02, 5.35, 50.43], [-7.76, 4.17, 50.28], [-1.17, 0.68, 50.27], [-2.85, 1.07, 49.54], [-9.44, 3.91, 49.52], [-13.23, 3.58, 49.5], [-6.62, 1.34, 49.5], [-12.16, 0.04, 48.41], [-5.48, 4.99, 48.39], [-9.23, 5.29, 48.13], [-2.58, 5.3, 48.18], [-10.65, 1.03, 47.91], [-3.97, 3.93, 47.9], [-6.66, 1.02, 47.67], [-0.11, 3.87, 47.68], [-8.09, 2.5, 47.46], [-1.5, 2.5, 47.4], [-5.16, 2.02, 47.17], [-11.84, 2.8, 47.19], [-4.1, 4.21, 46.08], [-10.7, 0.72, 46.09], [-1.23, 0.99, 46.04], [-7.88, 3.88, 46.07], [-9.56, 3.62, 45.31], [-2.91, 1.39, 45.31], [-4.66, 2.44, 45.16], [-11.3, 2.45, 45.15], [-0.14, 2.01, 44.92], [-6.78, 2.75, 44.98], [-8.14, 0.05, 44.66], [-1.5, 5.04, 44.61], [-3.62, 5.35, 44.42], [-10.22, 5.35, 44.44], [-11.96, 4.17, 44.28], [-5.37, 0.68, 44.27], [-7.05, 1.07, 43.54], [-0.4, 3.91, 43.52], [-4.19, 3.58, 43.51], [-10.82, 1.34, 43.5], [-3.12, 0.04, 42.41], [-9.68, 4.99, 42.4], [-0.19, 5.29, 42.13], [-6.78, 5.3, 42.18], [-1.61, 1.03, 41.91], [-8.17, 3.93, 41.91], [-10.86, 1.02, 41.67], [-4.31, 3.87, 41.68], [-12.29, 2.5, 41.46], [-5.7, 2.5, 41.4], [-9.36, 2.02, 41.18], [-2.8, 2.8, 41.19], [-8.3, 4.21, 40.08], [-1.67, 0.72, 40.09], [-5.43, 0.99, 40.04], [-12.08, 3.88, 40.07], [-0.52, 3.62, 39.31], [-7.12, 1.39, 39.31], [-8.86, 2.44, 39.16], [-2.26, 2.45, 39.15], [-4.34, 2.01, 38.93], [-10.98, 2.75, 38.98], [-12.34, 0.05, 38.66], [-5.7, 5.04, 38.61], [-7.85, 5.34, 38.45], [-1.2, 5.37, 38.46], [-2.97, 4.24, 38.34], [-9.58, 0.69, 38.31], [-11.23, 1.07, 37.52], [-4.61, 3.91, 37.51], [-8.46, 3.58, 37.49], [-1.84, 1.37, 37.48], [-7.37, 5.7, 36.47], [-0.76, 4.99, 36.48], [-4.44, 5.3, 36.09], [-11.07, 5.34, 36.11], [-5.86, 0.95, 35.89], [-12.49, 4.01, 35.89], [-1.88, 0.99, 35.65], [-8.49, 3.94, 35.66], [-3.11, 2.68, 35.36], [-9.7, 2.26, 35.36], [-0.27, 1.83, 35.16], [-6.88, 3.1, 35.18], [-12.77, 4.3, 34.09], [-6.12, 0.66, 34.09], [-9.72, 1.36, 33.63], [-3.11, 3.62, 33.65], [-4.68, 2.98, 32.91], [-11.3, 2.0, 32.94], [-13.14, 2.52, 33.31], [-6.51, 2.43, 33.31], [-8.44, 2.49, 32.85], [-1.83, 2.52, 32.83]], "relaxed_positions_A": [[-8.27, 0.96, 7.16], [-9.93, 1.91, 8.81], [-8.27, 0.95, 10.46], [-9.93, 1.91, 13.75], [-8.27, 0.96, 15.41], [-9.93, 1.91, 17.07], [-8.27, 0.96, 20.31], [-9.93, 1.91, 21.97], [-8.27, 0.96, 23.63], [-9.92, 1.9, 26.86], [-8.26, 0.94, 28.51], [-9.91, 1.89, 30.15], [-9.93, 3.82, 7.16], [-11.58, 4.78, 8.81], [-9.93, 3.82, 10.46], [-11.58, 4.78, 13.75], [-9.93, 3.82, 15.41], [-11.58, 4.78, 17.07], [-9.93, 3.82, 20.31], [-11.58, 4.78, 21.97], [-9.93, 3.82, 23.63], [-11.57, 4.76, 26.87], [-9.91, 3.81, 28.52], [-11.56, 4.77, 30.19], [-4.96, 0.96, 7.16], [-6.62, 1.91, 8.81], [-4.96, 0.95, 10.46], [-6.62, 1.91, 13.75], [-4.96, 0.96, 15.41], [-6.62, 1.91, 17.07], [-4.96, 0.96, 20.31], [-6.62, 1.91, 21.97], [-4.96, 0.96, 23.63], [-6.61, 1.91, 26.86], [-4.94, 0.95, 28.5], [-6.59, 1.9, 30.17], [-6.62, 3.82, 7.16], [-8.27, 4.78, 8.81], [-6.62, 3.82, 10.46], [-8.27, 4.78, 13.75], [-6.62, 3.82, 15.41], [-8.27, 4.78, 17.07], [-6.62, 3.82, 20.31], [-8.27, 4.78, 21.97], [-6.62, 3.82, 23.63], [-8.26, 4.76, 26.86], [-6.6, 3.82, 28.52], [-8.26, 4.77, 30.18], [-1.65, 0.96, 7.16], [-3.31, 1.91, 8.81], [-1.65, 0.95, 10.46], [-3.31, 1.91, 13.75], [-1.66, 0.96, 15.41], [-3.31, 1.91, 17.07], [-1.66, 0.96, 20.31], [-3.31, 1.91, 21.97], [-1.66, 0.96, 23.63], [-3.29, 1.9, 26.85], [-1.65, 0.95, 28.52], [-3.3, 1.89, 30.17], [-3.31, 3.82, 7.16], [-4.96, 4.78, 8.81], [-3.31, 3.82, 10.46], [-4.96, 4.78, 13.75], [-3.31, 3.82, 15.41], [-4.96, 4.78, 17.07], [-3.31, 3.82, 20.31], [-4.96, 4.78, 21.97], [-3.31, 3.82, 23.63], [-4.95, 4.76, 26.86], [-3.3, 3.81, 28.52], [-4.95, 4.78, 30.17], [-11.58, 0.96, 7.16], [-13.24, 1.91, 8.81], [-11.58, 0.95, 10.46], [0.0, 1.91, 13.75], [-11.58, 0.96, 15.41], [0.0, 1.91, 17.07], [-11.58, 0.96, 20.31], [0.0, 1.91, 21.97], [-11.58, 0.96, 23.63], [-13.23, 1.91, 26.87], [-11.57, 0.94, 28.52], [-13.22, 1.89, 30.18], [-13.24, 3.82, 7.16], [-1.65, 4.78, 8.81], [-13.24, 3.82, 10.46], [-1.66, 4.78, 13.75], [0.0, 3.82, 15.41], [-1.66, 4.78, 17.07], [0.0, 3.82, 20.31], [-1.66, 4.78, 21.97], [0.0, 3.82, 23.63], [-1.64, 4.76, 26.87], [-13.22, 3.81, 28.54], [-1.65, 4.77, 30.18], [-13.15, 5.36, 56.84], [-6.53, 5.28, 56.83], [-8.43, 5.29, 56.27], [-1.81, 5.35, 56.27], [-3.63, 4.85, 56.76], [-10.25, 0.06, 56.76], [-11.83, 0.68, 56.04], [-5.21, 4.23, 56.03], [-8.82, 3.53, 55.47], [-2.21, 1.38, 55.48], [-8.03, 0.25, 54.44], [-1.41, 4.69, 54.42], [-5.2, 5.16, 54.3], [-11.83, 5.49, 54.31], [-6.43, 1.08, 53.94], [-13.04, 3.85, 53.94], [-2.44, 1.08, 53.68], [-9.06, 3.82, 53.67], [-3.86, 2.47, 53.47], [-10.48, 2.49, 53.43], [-0.93, 2.07, 53.11], [-7.55, 2.83, 53.1], [-13.08, 4.22, 52.11], [-6.46, 0.69, 52.12], [-10.31, 1.01, 52.06], [-3.69, 3.87, 52.07], [-5.32, 3.55, 51.24], [-11.96, 1.38, 51.26], [-0.47, 2.44, 51.15], [-7.11, 2.45, 51.14], [-9.19, 2.01, 50.92], [-2.58, 2.75, 50.97], [-3.95, 0.05, 50.65], [-10.55, 5.04, 50.6], [-12.67, 5.35, 50.41], [-6.03, 5.35, 50.43], [-7.77, 4.17, 50.27], [-1.17, 0.68, 50.26], [-2.86, 1.08, 49.53], [-9.45, 3.91, 49.51], [-13.23, 3.58, 49.5], [-6.63, 1.34, 49.49], [-12.16, 0.04, 48.4], [-5.49, 4.99, 48.39], [-9.23, 5.29, 48.12], [-2.59, 5.3, 48.18], [-10.66, 1.03, 47.9], [-3.98, 3.93, 47.9], [-6.67, 1.02, 47.67], [-0.12, 3.87, 47.67], [-8.1, 2.5, 47.45], [-1.51, 2.5, 47.39], [-5.17, 2.02, 47.17], [-11.84, 2.8, 47.18], [-4.1, 4.21, 46.07], [-10.71, 0.72, 46.08], [-1.24, 0.99, 46.03], [-7.89, 3.88, 46.06], [-9.57, 3.62, 45.3], [-2.92, 1.39, 45.3], [-4.67, 2.44, 45.15], [-11.31, 2.45, 45.15], [-0.15, 2.01, 44.92], [-6.79, 2.75, 44.97], [-8.15, 0.05, 44.66], [-1.51, 5.04, 44.6], [-3.63, 5.35, 44.42], [-10.23, 5.35, 44.43], [-11.97, 4.17, 44.27], [-5.38, 0.68, 44.26], [-7.06, 1.08, 43.54], [-0.41, 3.91, 43.51], [-4.19, 3.58, 43.5], [-10.83, 1.34, 43.49], [-3.13, 0.04, 42.4], [-9.69, 4.99, 42.39], [-0.2, 5.29, 42.13], [-6.79, 5.3, 42.18], [-1.62, 1.03, 41.91], [-8.18, 3.93, 41.9], [-10.87, 1.02, 41.67], [-4.32, 3.87, 41.67], [-12.3, 2.5, 41.45], [-5.71, 2.5, 41.39], [-9.37, 2.02, 41.17], [-2.8, 2.8, 41.18], [-8.3, 4.21, 40.07], [-1.67, 0.72, 40.08], [-5.44, 0.99, 40.03], [-12.09, 3.88, 40.06], [-0.53, 3.62, 39.3], [-7.12, 1.39, 39.31], [-8.87, 2.44, 39.16], [-2.27, 2.45, 39.15], [-4.35, 2.01, 38.92], [-10.99, 2.75, 38.98], [-12.35, 0.05, 38.66], [-5.71, 5.04, 38.6], [-7.85, 5.34, 38.44], [-1.21, 5.37, 38.45], [-2.98, 4.25, 38.33], [-9.59, 0.68, 38.31], [-11.24, 1.06, 37.52], [-4.62, 3.92, 37.51], [-8.46, 3.57, 37.48], [-1.84, 1.38, 37.47], [-7.37, 5.7, 36.45], [-0.77, 4.99, 36.46], [-4.45, 5.31, 36.1], [-11.08, 5.34, 36.12], [-5.86, 0.95, 35.89], [-12.49, 4.01, 35.89], [-1.89, 1.0, 35.65], [-8.5, 3.93, 35.65], [-3.11, 2.69, 35.35], [-9.69, 2.25, 35.36], [-0.29, 1.82, 35.14], [-6.89, 3.1, 35.17], [-12.75, 4.3, 34.09], [-6.09, 0.65, 34.09], [-9.73, 1.34, 33.65], [-3.13, 3.64, 33.66], [-4.68, 2.97, 32.93], [-11.3, 2.01, 32.98], [-13.15, 2.53, 33.3], [-6.51, 2.41, 33.29], [-8.45, 2.43, 32.86], [-1.84, 2.58, 32.84]], "largest_force_eV_per_A": 0.036}, "notes_on_the_results": {"warnings": ["MgTe₂O₅'s bare levels, and so the dipole, are those of its partly filled plane, and may be far from a real surface's. So may the line-up, where the crystals hardly bond."]}, "run_times": ["structure search with the learned potential PET-MAD and D3 (224 atoms): 630 s on 16 vCPUs (AMD EPYC).", "r²SCAN+rVV10 potentials and edges of a bulk crystal in our DFT code, 2 runs (6 to 32 atoms): 5 to 8 s each on 16 vCPUs (AMD EPYC).", "HSE06 band edges of a bulk crystal in our DFT code (6 atoms): 9 s on 16 vCPUs (AMD EPYC).", "HSE06 band edges of a bulk crystal in our DFT code (32 atoms): 12 s on 60 vCPUs (AMD EPYC).", "r²SCAN+rVV10 relaxation of a slab in our DFT code, 3 runs (96 to 224 atoms): 157 to 880 s each on 16 vCPUs (AMD EPYC).", "r²SCAN+rVV10 single point of a slab in our DFT code, 3 runs (96 to 224 atoms): 92 to 530 s each on 16 vCPUs (AMD EPYC)."]}